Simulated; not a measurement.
{"title": "Ordered monolayers of R–SO₃H (R = dodecyl) on bare tetragonal SrTiO₃(001), TiO₂-ended", "method": "Plane-wave PAW DFT in VASP 6.6.1, at 0 K with no vibrations. rev-vdW-DF2 relaxed the structures, and r²SCAN+rVV10, optB88-vdW and BEEF-vdW are single points on those. The three vdW-DFs use VASP's recommended PAW datasets at 500 eV, and r²SCAN+rVV10 harder ones at 600 eV. The single points have real-space projectors, a dipole correction and on a metal a finer mesh of k-points than the relaxations. Smearing is Gaussian, of 0.15 eV on a metal and otherwise 0.03, and energies are extrapolated to none. At each density, rigid molecules with extended chains were packed from random starts, the learned potential PET-MAD-S with D3 relaxed and varied the best of those, and DFT relaxed the lowest few. The free molecule is the lowest of up to four conformers, with its chain extended. A second search on the potential began from the lowest arrangements of the heads and their protons that it had found with ethyl tails. Where a layer seemed to lie too high it had a further start, which was built from a like layer with another tail or on a like face, or came from a longer search on the potential.", "known_errors": "This kind of calculation missed our marks against measured monolayers, each of which was compared at its measured density, or else at the one with the lowest energy per molecule. For 33 layers the change of work function was off by 0.5 to 0.6 eV (69 to 87%, by the functional), mostly too negative, which is about as poor as guessing one value. Only 8 of those were measured from a clean face, and there rev-vdW-DF2 was off by 0.4 eV (56%). The tilts of 22 were off by 23° (109%), mostly too large. The thicknesses of 13 were off by 18%, and the densities of 18 by 19%, both mostly too small. The energies are unchecked. A second, harder search of 55 random layers found a packing over 0.1 eV lower for 3 of them, by up to 0.3 eV (16%). It moved their changes of work function, which depend strongly on the packing, by about 0.14 eV (12%) on average, and by up to 1.6 eV. Finer k-points moved 16 layers' energies by at most 0.02 eV (0.3% on average). The layer is a perfect crystal with at most three molecules in its cell, on a flat face. So small a cell can space the heads unevenly, which overstates a layer's crowding. A real layer has disordered chains, domains and pinholes, and may rebuild the face, as thiolates do on Cu, Ag and Au by binding adatoms. The search started from the stated form of the head, with acidic protons free to move, so another form may be lower. No barrier to forming the layer, or to its falling apart, was calculated. The energies leave out the entropy that a gas loses on binding, and any solvent, so they don't by themselves say which density forms. ", "face": {"name": "bare tetragonal SrTiO₃(001), TiO₂-ended", "made": "The slab was cut from the bulk crystal, with 5 planes, of which the lowest 2 are held. Its back is bare and relaxed. It keeps the lattice constants of r²SCAN+rVV10, and was relaxed again in each layer's own cell.", "caveat": "This slab is the plain cut of the crystal's low-temperature form, and leaves out any reconstruction of the real face."}, "molecule": {"formula": "C₁₂H₂₆O₃S", "smiles": "OS(=O)(=O)CCCCCCCCCCCC", "R": "dodecyl"}, "equation": "R–SO₃H → RSO₃* + H*", "notation": "* marks what is on the face, and a negative energy is downhill from the clean face and the gas. The H* is on one of the face's anions. A tilt is from the face's normal, and the thickness runs from the clean face's highest atom to each molecule's highest, both other than H, and is averaged over the cell's molecules. The change of work function is that of the vacuum level over the face, against that under the slab. It leaves out band bending.", "layers": [{"molecules_per_nm²": 4.95, "area_per_molecule_Å²": 20.2, "molecules_in_the_cell": 3, "k_points": "3×2", "energy_of_the_equation_per_molecule_eV": {"rev-vdW-DF2": -2.98, "r²SCAN+rVV10": -3.28, "optB88-vdW": -3.56, "BEEF-vdW": -2.34}, "energy_per_area_in_rev-vdW-DF2_eV_per_nm²": -14.8, "change_of_work_function_eV": {"rev-vdW-DF2": -0.42, "r²SCAN+rVV10": -0.28, "optB88-vdW": -0.41, "BEEF-vdW": -0.31}, "tilt_of_each_tail_degrees": [31, 32, 30], "thickness_Å": 16.3, "gauche_bonds_within_the_cell's_tails": 0, "each_molecule's_bonds_to_the_face_Å": ["O–Ti 2.07, O–Ti 2.07", "O–Ti 1.99", "O–Ti 1.91"], "packings_relaxed_with_the_potential": 480, "DFT's_other_packings_above_it_eV_per_molecule": [0.03, 0.04, 0.06]}, {"molecules_per_nm²": 3.3, "area_per_molecule_Å²": 30.3, "molecules_in_the_cell": 1, "k_points": "3×3", "energy_of_the_equation_per_molecule_eV": {"rev-vdW-DF2": -3.64, "r²SCAN+rVV10": -3.96, "optB88-vdW": -4.2, "BEEF-vdW": -3.11}, "energy_per_area_in_rev-vdW-DF2_eV_per_nm²": -12.0, "change_of_work_function_eV": {"rev-vdW-DF2": -1.12, "r²SCAN+rVV10": -1.06, "optB88-vdW": -1.12, "BEEF-vdW": -1.03}, "tilt_of_each_tail_degrees": [56], "thickness_Å": 11.6, "gauche_bonds_within_the_cell's_tails": 0, "each_molecule's_bonds_to_the_face_Å": ["O–Ti 2.08, O–Ti 2.11"], "packings_relaxed_with_the_potential": 240, "DFT's_other_packings_above_it_eV_per_molecule": [0.1, 0.13]}, {"molecules_per_nm²": 2.2, "area_per_molecule_Å²": 45.4, "molecules_in_the_cell": 2, "k_points": "2×2", "energy_of_the_equation_per_molecule_eV": {"rev-vdW-DF2": -3.48, "r²SCAN+rVV10": -3.8, "optB88-vdW": -4.0, "BEEF-vdW": -3.05}, "energy_per_area_in_rev-vdW-DF2_eV_per_nm²": -7.7, "change_of_work_function_eV": {"rev-vdW-DF2": 0.49, "r²SCAN+rVV10": 0.57, "optB88-vdW": 0.5, "BEEF-vdW": 0.56}, "tilt_of_each_tail_degrees": [65, 67], "thickness_Å": 9.2, "gauche_bonds_within_the_cell's_tails": 0, "each_molecule's_bonds_to_the_face_Å": ["O–Ti 2.02, O–Ti 2.08", "O–Ti 2.02, O–Ti 2.07"], "packings_relaxed_with_the_potential": 452, "DFT's_other_packings_above_it_eV_per_molecule": [0.03, 0.03]}], "between_the_densities": {"molecules_per_nm²_with_the_lowest_energy_per_molecule": {"rev-vdW-DF2": 3.3, "r²SCAN+rVV10": 3.3, "optB88-vdW": 3.3, "BEEF-vdW": 3.3}, "one_density_is_within_0.05_eV_of_the_lowest_in_every_method": true, "energy_of_each_added_molecule_eV": {"from 2.20 to 3.30 per nm²": {"rev-vdW-DF2": -4.0, "r²SCAN+rVV10": -4.3, "optB88-vdW": -4.6, "BEEF-vdW": -3.2}, "from 3.30 to 4.95 per nm²": {"rev-vdW-DF2": -1.7, "r²SCAN+rVV10": -1.9, "optB88-vdW": -2.3, "BEEF-vdW": -0.8}}, "note": "An added molecule's energy is a small difference between two layers, which magnifies their errors several times."}, "structure_of_one_layer": {"molecules_per_nm²": 4.95, "cell_Å": [[5.502, 0.0, 0.0], [0.0, 11.005, 0.0], [0.0, 0.0, 48.0]], "atoms_Å": ["Ti 2.75 2.67 1.09 held", "Ti 5.50 10.92 1.09 held", "O 1.37 1.44 1.02 held", "O 4.13 4.18 1.00 held", "O 4.11 1.43 1.01 held", "O 1.38 4.19 1.01 held", "Sr 5.50 2.71 2.84 held", "Sr 2.74 10.96 2.84 held", "O 2.76 2.79 2.94 held", "O 5.49 0.02 2.94 held", "Ti 5.50 10.95 4.93", "Ti 2.76 2.72 4.96", "O 4.18 4.07 4.84", "O 1.30 1.45 4.98", "O 1.44 4.21 4.89", "O 4.07 1.32 4.94", "Sr 2.76 11.03 6.84", "Sr 5.52 2.75 6.84", "O -0.06 -0.13 6.93", "O 2.79 2.86 6.89", "Ti 2.71 2.67 8.96", "Ti 5.47 11.17 8.87", "O 1.43 1.27 8.67", "O 3.93 4.36 9.05", "O 4.18 1.55 8.68", "O 1.24 4.03 8.75", "Ti 2.75 8.17 1.09 held", "Ti 5.50 5.42 1.09 held", "O 1.37 6.94 1.02 held", "O 4.13 9.68 1.00 held", "O 4.11 6.93 1.01 held", "O 1.38 9.69 1.01 held", "Sr 5.50 8.21 2.84 held", "Sr 2.74 5.46 2.84 held", "O 2.76 8.29 2.94 held", "O 5.49 5.52 2.94 held", "Ti 5.51 5.45 4.92", "Ti 2.76 8.23 4.92", "O 4.19 9.58 4.84", "O 1.31 6.96 4.98", "O 1.44 9.72 4.88", "O 4.06 6.84 4.94", "Sr 2.81 5.41 6.82", "Sr 5.52 8.25 6.83", "O -0.13 5.36 6.87", "O 2.78 8.47 6.88", "Ti 2.80 8.10 8.76", "Ti 5.67 5.49 8.79", "O 1.47 6.77 8.39", "O 3.65 9.91 9.00", "O 4.22 7.04 8.69", "O 0.91 9.40 8.98", "O 0.52 6.03 10.76", "S 1.83 6.51 11.31", "O 2.92 5.56 11.16", "O 2.22 7.84 10.73", "C 1.54 6.77 13.05", "C 2.78 7.30 13.76", "C 2.65 7.18 15.28", "C 3.85 7.78 16.01", "C 3.80 7.66 17.53", "C 5.00 8.32 18.21", "C 4.96 8.26 19.74", "C 6.16 8.96 20.39", "C 6.12 8.92 21.92", "C 7.31 9.61 22.58", "C 7.26 9.57 24.11", "C 8.47 10.24 24.77", "H 1.24 5.76 13.39", "H 0.68 7.46 13.09", "H 2.93 8.36 13.47", "H 3.68 6.75 13.42", "H 2.53 6.11 15.56", "H 1.73 7.69 15.62", "H 4.78 7.29 15.64", "H 3.94 8.85 15.74", "H 2.87 8.12 17.91", "H 3.75 6.59 17.82", "H 5.93 7.84 17.85", "H 5.06 9.38 17.89", "H 4.92 7.21 20.07", "H 4.03 8.73 20.10", "H 6.20 10.01 20.05", "H 7.10 8.49 20.04", "H 6.07 7.87 22.26", "H 5.18 9.40 22.27", "H 8.25 9.14 22.23", "H 7.36 10.67 22.25", "H 7.19 8.52 24.44", "H 6.33 10.06 24.46", "H 9.41 9.74 24.47", "H 8.55 11.30 24.46", "H 8.41 10.22 25.86", "O 5.40 11.17 10.86", "S 4.63 10.26 11.82", "O 3.20 10.37 11.54", "O 5.19 8.91 11.76", "C 4.89 10.96 13.44", "C 6.02 10.37 14.28", "C 6.16 11.24 15.53", "C 7.33 10.89 16.45", "C 7.41 11.83 17.65", "C 8.55 11.54 18.62", "C 8.58 12.50 19.80", "C 9.71 12.22 20.80", "C 9.73 13.18 21.98", "C 10.84 12.89 22.99", "C 10.85 13.86 24.17", "C 11.95 13.55 25.19", "H 3.90 10.86 13.93", "H 5.07 12.02 13.26", "H 6.95 10.38 13.69", "H 5.79 9.32 14.55", "H 5.22 11.19 16.12", "H 6.28 12.29 15.21", "H 7.24 9.84 16.80", "H 8.28 10.94 15.87", "H 7.50 12.87 17.28", "H 6.45 11.79 18.20", "H 8.46 10.50 18.99", "H 9.52 11.59 18.07", "H 7.61 12.46 20.33", "H 8.68 13.54 19.43", "H 10.68 12.26 20.27", "H 9.62 11.18 21.17", "H 8.75 13.14 22.50", "H 9.83 14.22 21.61", "H 10.74 11.85 23.36", "H 11.82 12.93 22.47", "H 9.87 13.84 24.67", "H 10.98 14.89 23.79", "H 11.82 12.54 25.62", "H 12.94 13.58 24.72", "H 11.95 14.28 26.02", "O 7.50 1.45 12.94", "S 7.73 2.75 12.35", "O 8.15 2.59 10.87", "O 6.64 3.70 12.47", "C 9.20 3.42 13.12", "C 9.10 3.32 14.64", "C 10.31 3.97 15.32", "C 10.28 3.83 16.84", "C 11.46 4.52 17.52", "C 11.44 4.40 19.05", "C 12.60 5.14 19.72", "C 12.58 5.04 21.24", "C 13.74 5.79 21.90", "C 13.74 5.71 23.42", "C 14.91 6.47 24.06", "C 14.93 6.39 25.58", "H 9.31 4.45 12.76", "H 10.05 2.85 12.71", "H 9.02 2.26 14.94", "H 8.18 3.82 14.99", "H 10.36 5.04 15.04", "H 11.24 3.51 14.92", "H 9.33 4.25 17.23", "H 10.27 2.75 17.11", "H 12.41 4.09 17.14", "H 11.48 5.59 17.24", "H 10.48 4.81 19.43", "H 11.46 3.33 19.34", "H 12.58 6.20 19.42", "H 13.56 4.73 19.34", "H 12.62 3.97 21.54", "H 11.62 5.43 21.63", "H 13.71 6.86 21.59", "H 14.70 5.40 21.51", "H 12.79 6.11 23.82", "H 13.78 4.65 23.73", "H 14.88 7.52 23.73", "H 15.86 6.06 23.66", "H 14.00 6.82 26.01", "H 15.00 5.35 25.93", "H 15.78 6.95 26.01", "H 3.49 4.86 9.81", "H 3.24 10.25 9.85", "H 0.63 9.00 9.84"]}, "run_times": ["rev-vdW-DF2 relaxation of a molecule in VASP, with the learned potential PET-MAD-S choosing the steps, 3 runs (42 atoms): 428 to 532 s each on 32 vCPUs (AMD EPYC, Intel Xeon).", "single points of a molecule in VASP, in rev-vdW-DF2, optB88-vdW, BEEF-vdW (42 atoms): 502 s on 32 vCPUs (AMD EPYC).", "single points of a molecule in VASP, in r²SCAN+rVV10 (42 atoms): 347 s on 32 vCPUs (AMD EPYC).", "search over packings with the learned potential PET-MAD-S and D3, 12 runs (88 to 178 atoms): 925 to 2,549 s each on 32 vCPUs (AMD EPYC, Intel Xeon).", "rev-vdW-DF2 relaxation in VASP, with the learned potential PET-MAD-S choosing the steps, 14 runs (52 to 178 atoms): 417 to 3,712 s each on 32 vCPUs (AMD EPYC, Intel Xeon).", "single points in VASP, in rev-vdW-DF2, optB88-vdW, BEEF-vdW, 5 runs (52 to 178 atoms): 330 to 2,871 s each on 32 vCPUs (AMD EPYC, Intel Xeon).", "single points in VASP, in r²SCAN+rVV10, 6 runs (26 to 178 atoms): 581 to 3,746 s each on 32 vCPUs (AMD EPYC, Intel Xeon).", "single points in VASP, in rev-vdW-DF2, with spin, 3 runs (68 to 178 atoms): 261 to 1,862 s each on 32 vCPUs (AMD EPYC, Intel Xeon).", "search over packings with the learned potential PET-MAD-S and D3, 6 runs (38 to 68 atoms): 236 to 697 s each on 16 vCPUs (AMD EPYC, Intel Xeon).", "rev-vdW-DF2 relaxation in VASP, with the learned potential PET-MAD-S choosing the steps, 2 runs (26 atoms): 513 to 897 s each on 16 vCPUs (AMD EPYC, Intel Xeon).", "single points in VASP, in rev-vdW-DF2, optB88-vdW, BEEF-vdW (26 atoms): 488 s on 16 vCPUs (Intel Xeon)."]}